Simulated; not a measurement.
{"subject": "Diffusion of W's own atoms along the Σ3 (111)[1-10] symmetric tilt boundary of W (bcc)", "series": ["Solutes and the host's own atoms diffusing along the Σ3 (111)[1-10] symmetric tilt boundary of W (bcc), in which the moving element changes", "Diffusion of the host's own atoms along grain boundaries of W (bcc), in which the boundary changes", "Diffusion of the host's own atoms along the Σ3 (111)[1-10] symmetric tilt boundary of metals, in which the host changes"], "method": "Plane-wave PAW r²SCAN, at a cutoff of 330 eV, with no spin–orbit coupling, zero-point energy, tunnelling or entropy. The periodic cell has 120 sites and one defect, 9.0 Å from its images. Its size is fixed, as are the atoms at its second boundary, 14.1 Å away. The perfect crystal's cell has 128 sites, and meshes that are about as dense. A learned potential proposed the defect's forms and the hops between them, some of several atoms at once, within about 4.5 Å of the boundary. An optimiser of ours then relaxed on r²SCAN's forces the forms that might be lowest, and the forms and saddles of the lowest routes, aiming at 0.03 eV/Å, on 6 k-points and with a Gaussian smearing of 0.25 eV. Those runs had no spin. Each relaxed hop was traced from end to end, in steps that move no atom by more than about 1 Å, so a short one may have no points but its ends and its top. No frequencies were calculated. Each energy is a single point on 30 k-points, with a search for lower electronic states, extrapolated from a smearing of 0.15 eV. There the program solves a few k-points and interpolates to the rest, and the search's trials take a coarser mesh. The other methods are such single points on r²SCAN's deciding structures, on 30 k-points, scaled to their own volume of W: PBEsol (330 eV, lengths × 0.9952) and RPBE (330 eV, lengths × 1.0091). Lengths, charges and moments are r²SCAN's. A route is a chain of hops that carries the defect on without end, at least partly along the named direction, and its migration barrier is its highest point over that defect's lowest form. An activation energy adds the cost of forming that defect, with the host's atoms taken from or given to the perfect crystal.", "known_errors": "In random cases without a gap, a second search, twice as hard and on another potential, changed the easiest direction's value by 0.03 eV on average (2% of the mean value), and by over 0.1 eV in 4 of 32, and the other direction's by 0.02 eV on average (1% of the mean value), and by over 0.1 eV in 3 of 32. In tests, mostly of metals' grain boundaries, a new search in a cell of about twice the area changed the easiest direction's value by 0.15 eV on average (8% of the mean value), and by over 0.1 eV in 7 of 12, and the other direction's by 0.13 eV on average (6% of the mean value), and by over 0.1 eV in 3 of 11. One ordered boundary or interface at 0 K isn't a real one, which is more disordered and has many routes.", "lab_check": "This sort missed its lab check, of activation energies in metals. Differences between guests in one metal were off by 0.41 eV, or 148% of their measured size. Differences between metals' self-diffusion were off by 0.50 eV, or 54% of their measured size. Most guests' measurements are of the triple product, which includes segregation, and were compared with the route's top over the guest in the perfect crystal. The median of three of our higher-energy boundaries stood for a polycrystal. Each was taken in its easiest direction, though a real polycrystal needs the harder ones too.", "clean_boundary": {"method": "r²SCAN", "crystal": "bcc", "sigma": 3, "disorientation_deg": 60.0, "energy_J_m2": 2.584, "excess_volume_A": 0.36, "work_of_separation_J_m2": 5.09, "roomiest_hole_radius_A": 2.16, "roomiest_hole_radius_in_the_bulk_A": 1.77, "repeat_in_coincidence_cells": 1, "found_by": "A search of 3,312 trials on interatomic potentials, ranked by the learned PET-MAD, varied the grains' slide, the boundary's number of atoms and its repeat, at the crystal's composition. r²SCAN relaxed the lowest candidates, and this is the lowest of those that ended soundly, or the simplest that ties with it. Another form lies within 3% of its energy."}, "in_the_perfect_crystal": [{"defect": "the W vacancy", "searched": {"PET-MAD": {"starts": 5, "forms": 1, "paths": 2}, "r²SCAN": {"forms": 1, "paths": 1}}, "forms": [{"form": "A", "emptiest_W_site_before_it_was_emptied": {"neighbours_A": {"W": [2.74, 2.74, 2.74, 2.74, 2.74, 2.74, 2.74, 2.74, 3.17, 3.17, 3.17, 3.17, 3.17, 3.17]}, "next_atom_beyond_those_A": 4.48, "Voronoi_volume_A3": 15.9}, "nearest_atom_to_that_site_now_A": 2.72, "over_the_lowest_form_eV": {"r²SCAN": 0.0}}], "formation_energy_eV": {"r²SCAN": 3.56, "PBEsol": 3.39, "RPBE": 3.18}, "main_hops": [{"hop": 1, "between_forms": ["A", "A"], "atoms_that_move_A": [["W", 2.7]], "W_at_the_top": {"neighbours_A": {"W": [2.67, 2.67, 2.67, 2.68, 2.68, 2.68]}, "next_atom_beyond_those_A": 3.37, "Voronoi_volume_A3": 19.6, "Bader_charge_e": 0.11}, "top_over_its_two_ends_eV": {"r²SCAN": [1.92, 1.92]}, "top_over_the_lowest_form_eV": {"r²SCAN": 1.92}}], "lowest_route_in_any_direction": {"hops_in_a_repeat": 1, "repeat_A": 2.74, "highest_hop": 1, "migration_barrier_eV": {"r²SCAN": 1.92, "PBEsol": 1.76, "RPBE": 1.69}}}, {"defect": "the W interstitial", "searched": {"PET-MAD": {"starts": 35, "forms": 3, "paths": 283}, "r²SCAN": {"forms": 3, "paths": 4, "further_tops_looked_at": 34}}, "forms": [{"form": "A", "W_atom_farthest_off_a_site": {"neighbours_A": {"W": [2.24, 2.29, 2.51, 2.64, 2.64, 2.77, 2.77]}, "next_atom_beyond_those_A": 3.02, "Voronoi_volume_A3": 14.1, "from_the_nearest_W_site_A": 1.12, "Bader_charge_e": -0.31}, "host_atoms_well_off_their_sites": 2, "over_the_lowest_form_eV": {"r²SCAN": 0.0}}, {"form": "B", "W_atom_farthest_off_a_site": {"neighbours_A": {"W": [2.23, 2.29, 2.51, 2.63, 2.64, 2.77, 2.78]}, "next_atom_beyond_those_A": 3.04, "Voronoi_volume_A3": 14.1, "from_the_nearest_W_site_A": 1.12, "Bader_charge_e": -0.31}, "host_atoms_well_off_their_sites": 2, "over_the_lowest_form_eV": {"r²SCAN": 0.0}}, {"form": "C", "W_atom_farthest_off_a_site": {"neighbours_A": {"W": [2.23, 2.29, 2.51, 2.63, 2.65, 2.76, 2.78]}, "next_atom_beyond_those_A": 3.02, "Voronoi_volume_A3": 14.1, "from_the_nearest_W_site_A": 1.12, "Bader_charge_e": -0.31}, "host_atoms_well_off_their_sites": 2, "over_the_lowest_form_eV": {"r²SCAN": 0.0}}], "formation_energy_eV": {"r²SCAN": 11.02, "PBEsol": 10.66, "RPBE": 10.24}, "main_hops": [{"hop": 1, "between_forms": ["C", "C"], "atoms_that_move_A": [["W", 1.17], ["W", 1.17], ["W", 0.89], ["W", 0.89]], "W_at_the_top": {"neighbours_A": {"W": [2.27, 2.27, 2.57, 2.57, 2.7, 2.7, 2.83, 2.84]}, "next_atom_beyond_those_A": 3.3, "Voronoi_volume_A3": 14.1, "Bader_charge_e": -0.35}, "top_over_its_two_ends_eV": {"r²SCAN": [0.07, 0.07]}, "top_over_the_lowest_form_eV": {"r²SCAN": 0.07}}], "lowest_route_in_any_direction": {"hops_in_a_repeat": 2, "repeat_A": 10.98, "highest_hop": 1, "migration_barrier_eV": {"r²SCAN": 0.07, "PBEsol": 0.03, "RPBE": 0.05}}}], "at_the_boundary": [{"defect": "the W vacancy", "searched": {"PET-MAD": {"starts": 25, "forms": 8, "paths": 24}, "r²SCAN": {"forms": 8, "paths": 2, "further_tops_looked_at": 4}}, "forms": [{"form": "A", "emptiest_W_site_before_it_was_emptied": {"height_A": 1.24, "neighbours_A": {"W": [2.49, 2.62, 2.7, 2.7, 2.7, 2.87, 2.87, 2.87, 3.07, 3.07, 3.07]}, "next_atom_beyond_those_A": 4.15, "Voronoi_volume_A3": 16.0}, "nearest_atom_to_that_site_now_A": 2.01, "over_the_lowest_form_eV": {"r²SCAN": 0.0}}, {"form": "B", "emptiest_W_site_before_it_was_emptied": {"height_A": 1.24, "neighbours_A": {"W": [2.49, 2.62, 2.7, 2.7, 2.7, 2.87, 2.87, 2.87, 3.07, 3.07, 3.07]}, "next_atom_beyond_those_A": 4.15, "Voronoi_volume_A3": 16.0}, "nearest_atom_to_that_site_now_A": 1.75, "host_atoms_well_off_their_sites": 3, "over_the_lowest_form_eV": {"r²SCAN": 0.31}}, {"form": "C", "emptiest_W_site_before_it_was_emptied": {"height_A": 2.0, "neighbours_A": {"W": [2.7, 2.7, 2.7, 2.74, 2.74, 2.74, 2.75, 3.19, 3.19, 3.19, 3.27, 3.27, 3.27]}, "next_atom_beyond_those_A": 4.0, "Voronoi_volume_A3": 17.4}, "nearest_atom_to_that_site_now_A": 1.7, "host_atoms_well_off_their_sites": 4, "over_the_lowest_form_eV": {"r²SCAN": 0.32}}, {"form": "D", "emptiest_W_site_before_it_was_emptied": {"height_A": 2.0, "neighbours_A": {"W": [2.7, 2.7, 2.7, 2.74, 2.74, 2.74, 2.75, 3.19, 3.19, 3.19, 3.27, 3.27, 3.27]}, "next_atom_beyond_those_A": 4.0, "Voronoi_volume_A3": 17.4}, "nearest_atom_to_that_site_now_A": 2.54, "over_the_lowest_form_eV": {"r²SCAN": 0.95}}, {"form": "E", "emptiest_W_site_before_it_was_emptied": {"height_A": 3.86, "neighbours_A": {"W": [2.62, 2.73, 2.74, 2.74, 2.74, 2.76, 2.76, 2.76, 3.15, 3.15, 3.15, 3.19, 3.19, 3.19]}, "next_atom_beyond_those_A": 4.46, "Voronoi_volume_A3": 15.7}, "nearest_atom_to_that_site_now_A": 1.68, "host_atoms_well_off_their_sites": 1, "over_the_lowest_form_eV": {"r²SCAN": 1.48}}, {"form": "F", "emptiest_W_site_before_it_was_emptied": {"height_A": 0.0, "neighbours_A": {"W": [2.87, 2.87, 2.87, 2.87, 2.87, 2.87, 2.9, 2.9, 3.27, 3.27, 3.27, 3.27, 3.27, 3.27]}, "next_atom_beyond_those_A": 4.48, "Voronoi_volume_A3": 19.1}, "nearest_atom_to_that_site_now_A": 2.85, "over_the_lowest_form_eV": {"r²SCAN": 1.94}}, {"form": "G", "emptiest_W_site_before_it_was_emptied": {"height_A": 0.0, "neighbours_A": {"W": [2.87, 2.87, 2.87, 2.87, 2.87, 2.87, 2.9, 2.9, 3.27, 3.27, 3.27, 3.27, 3.27, 3.27]}, "next_atom_beyond_those_A": 4.48, "Voronoi_volume_A3": 19.1}, "nearest_atom_to_that_site_now_A": 2.63, "host_atoms_well_off_their_sites": 1, "over_the_lowest_form_eV": {"r²SCAN": 2.24}}, {"form": "H", "emptiest_W_site_before_it_was_emptied": {"height_A": 2.9, "neighbours_A": {"W": [2.74, 2.74, 2.74, 2.75, 2.76, 2.76, 2.76, 2.9, 3.07, 3.07, 3.07, 3.18, 3.18, 3.18]}, "next_atom_beyond_those_A": 4.48, "Voronoi_volume_A3": 16.1}, "nearest_atom_to_that_site_now_A": 2.72, "over_the_lowest_form_eV": {"r²SCAN": 2.44}}], "formation_energy_eV": {"r²SCAN": 1.67, "PBEsol": 1.61, "RPBE": 1.58}, "main_hops": [{"hop": 1, "between_forms": ["C", "C"], "atoms_that_move_A": [["W", 0.82], ["W", 0.81]], "W_at_the_top": {"height_A": 1.5, "neighbours_A": {"W": [2.71, 2.78, 2.81, 2.97, 3.01, 3.05, 3.09, 3.17, 3.18, 3.19, 3.32, 3.38, 3.4, 3.43]}, "next_atom_beyond_those_A": 3.54, "Voronoi_volume_A3": 19.5, "Bader_charge_e": 0.23}, "top": "A saddle that converged only to 0.20 eV/Å.", "top_over_its_two_ends_eV": {"r²SCAN": [0.1, 0.1]}, "top_over_the_lowest_form_eV": {"r²SCAN": 0.42}}, {"hop": 2, "between_forms": ["B", "C"], "atoms_that_move_A": [["W", 0.98], ["W", 0.96], ["W", 0.95], ["W", 0.9], ["W", 0.9]], "W_at_the_top": {"height_A": 1.86, "neighbours_A": {"W": [2.64, 2.68, 2.76, 2.76, 2.85, 3.01, 3.03, 3.09, 3.17, 3.18, 3.24, 3.27, 3.27]}, "next_atom_beyond_those_A": 3.83, "Voronoi_volume_A3": 18.3, "Bader_charge_e": 0.04}, "top_over_its_two_ends_eV": {"r²SCAN": [0.3, 0.3]}, "top_over_the_lowest_form_eV": {"r²SCAN": 0.61}}], "lowest_route_along_[1-10]": {"hops_in_a_repeat": 3, "repeat_A": {"[1-10]": 2.24, "[11-2]": 3.88}, "highest_hop": 2, "migration_barrier_eV": {"r²SCAN": 0.61, "PBEsol": 0.51, "RPBE": 0.44}}, "lowest_route_along_[11-2]": {"hops_in_a_repeat": 3, "repeat_A": {"[1-10]": 2.24, "[11-2]": 3.88}, "highest_hop": 2, "migration_barrier_eV": {"r²SCAN": 0.61, "PBEsol": 0.51, "RPBE": 0.44}}}, {"defect": "the W interstitial", "searched": {"PET-MAD": {"starts": 48, "forms": 10, "paths": 458}, "r²SCAN": {"forms": 8, "paths": 1, "further_tops_looked_at": 4}}, "forms": [{"form": "A", "W_atom_farthest_off_a_site": {"height_A": 0.37, "neighbours_A": {"W": [2.35, 2.55, 2.69, 2.69, 2.69, 2.82, 2.83, 2.83, 3.03, 3.04, 3.04]}, "next_atom_beyond_those_A": 3.55, "Voronoi_volume_A3": 15.0, "from_the_nearest_W_site_A": 1.63, "Bader_charge_e": -0.09}, "host_atoms_well_off_their_sites": 4, "over_the_lowest_form_eV": {"r²SCAN": 0.0}}, {"form": "B", "W_atom_farthest_off_a_site": {"height_A": 0.0, "neighbours_A": {"W": [2.36, 2.36, 2.67, 2.67, 2.67, 2.91, 2.91, 2.91, 2.91, 2.91, 2.91]}, "next_atom_beyond_those_A": 3.97, "Voronoi_volume_A3": 14.4, "from_the_nearest_W_site_A": 2.0, "Bader_charge_e": -0.2}, "host_atoms_well_off_their_sites": 1, "over_the_lowest_form_eV": {"r²SCAN": 0.25}}, {"form": "C", "W_atom_farthest_off_a_site": {"height_A": 0.23, "neighbours_A": {"W": [2.33, 2.46, 2.67, 2.67, 2.7, 2.78, 2.84, 2.85, 2.93, 3.02, 3.02]}, "next_atom_beyond_those_A": 3.68, "Voronoi_volume_A3": 14.6, "from_the_nearest_W_site_A": 1.77, "Bader_charge_e": -0.14}, "host_atoms_well_off_their_sites": 3, "over_the_lowest_form_eV": {"r²SCAN": 0.51}}, {"form": "D", "W_atom_farthest_off_a_site": {"height_A": 0.14, "neighbours_A": {"W": [2.34, 2.41, 2.69, 2.69, 2.69, 2.79, 2.8, 2.9, 2.95, 2.95, 3.01]}, "next_atom_beyond_those_A": 3.78, "Voronoi_volume_A3": 14.5, "from_the_nearest_W_site_A": 1.86, "Bader_charge_e": -0.19}, "host_atoms_well_off_their_sites": 2, "over_the_lowest_form_eV": {"r²SCAN": 0.57}}, {"form": "E", "W_atom_farthest_off_a_site": {"height_A": 0.08, "neighbours_A": {"W": [2.35, 2.39, 2.65, 2.68, 2.69, 2.76, 2.85, 2.86, 2.93, 2.96, 2.97]}, "next_atom_beyond_those_A": 3.8, "Voronoi_volume_A3": 14.3, "from_the_nearest_W_site_A": 1.92, "Bader_charge_e": -0.19}, "host_atoms_well_off_their_sites": 3, "over_the_lowest_form_eV": {"r²SCAN": 1.26}}, {"form": "F", "W_atom_farthest_off_a_site": {"height_A": 0.95, "neighbours_A": {"W": [2.5, 2.74, 2.75, 2.75, 2.9, 2.9, 2.9, 2.9, 3.12, 3.17, 3.17, 3.2]}, "next_atom_beyond_those_A": 3.61, "Voronoi_volume_A3": 17.2, "from_the_nearest_W_site_A": 1.39, "Bader_charge_e": 0.03}, "host_atoms_well_off_their_sites": 6, "over_the_lowest_form_eV": {"r²SCAN": 1.58}}, {"form": "G", "W_atom_farthest_off_a_site": {"height_A": 0.07, "neighbours_A": {"W": [2.5, 2.54, 2.59, 2.61, 2.62, 2.74, 2.75]}, "next_atom_beyond_those_A": 3.06, "Voronoi_volume_A3": 16.1, "from_the_nearest_W_site_A": 1.36, "Bader_charge_e": -0.0}, "host_atoms_well_off_their_sites": 4, "over_the_lowest_form_eV": {"r²SCAN": 1.79}}, {"form": "H", "W_atom_farthest_off_a_site": {"height_A": 0.48, "neighbours_A": {"W": [2.55, 2.6, 2.64, 2.67, 2.72, 2.76, 2.78, 2.87, 3.05, 3.15, 3.18]}, "next_atom_beyond_those_A": 3.35, "Voronoi_volume_A3": 15.7, "from_the_nearest_W_site_A": 1.52, "Bader_charge_e": -0.1}, "host_atoms_well_off_their_sites": 4, "over_the_lowest_form_eV": {"r²SCAN": 1.87}}], "formation_energy_eV": {"r²SCAN": 1.1, "PBEsol": 1.13, "RPBE": 1.1}, "main_hops": [{"hop": 1, "between_forms": ["B", "B"], "atoms_that_move_A": [["W", 2.56], ["W", 2.55]], "W_at_the_top": {"height_A": 0.0, "neighbours_A": {"W": [2.46, 2.46, 2.58, 2.65, 2.65, 2.79, 2.79, 2.99, 3.08]}, "next_atom_beyond_those_A": 3.42, "Voronoi_volume_A3": 15.8, "Bader_charge_e": -0.09}, "top_over_its_two_ends_eV": {"r²SCAN": [1.39, 1.39]}, "top_over_the_lowest_form_eV": {"r²SCAN": 1.64}}], "lowest_route_along_[1-10]": {"hops_in_a_repeat": 1, "repeat_A": {"[1-10]": 4.48, "[11-2]": 0.0}, "highest_hop": 1, "migration_barrier_eV": {"r²SCAN": 1.64, "PBEsol": 1.67, "RPBE": 1.49}}, "lowest_route_along_[11-2]": {"hops_in_a_repeat": 1, "repeat_A": {"[1-10]": 2.24, "[11-2]": 3.88}, "highest_hop": 1, "migration_barrier_eV": {"r²SCAN": 1.64, "PBEsol": 1.67, "RPBE": 1.49}}}], "result": {"in the perfect crystal": {"carried_in_r²SCAN_by": "the W vacancy", "activation_energy_eV": {"r²SCAN": 5.49, "PBEsol": 5.15, "RPBE": 4.87}}, "along [1-10]": {"carried_in_r²SCAN_by": "the W vacancy", "activation_energy_eV": {"r²SCAN": 2.28, "PBEsol": 2.12, "RPBE": 2.02}}, "along [11-2]": {"carried_in_r²SCAN_by": "the W vacancy", "activation_energy_eV": {"r²SCAN": 2.28, "PBEsol": 2.12, "RPBE": 2.02}}, "easiest_direction_less_the_perfect_crystal_eV": {"r²SCAN": -3.2, "PBEsol": -3.03, "RPBE": -2.86}, "agreement": "The methods agree on the sign. In r²SCAN, PBEsol and RPBE the activation energy is lower along the boundary. They span 0.34 eV, or 11% of the largest.", "log10_rates": {"about": "The common logarithm of (kT/h) exp(−E/kT), per second, with that activation energy as E. The prefactor is assumed, and entropies and correlation are left out, so it may be off by a few powers of ten.", "at_100_C": {"easiest direction": {"r²SCAN": -17.9, "PBEsol": -15.7, "RPBE": -14.4, "spread": 3.5}, "perfect crystal": {"r²SCAN": -61.3, "PBEsol": -56.7, "RPBE": -52.9, "spread": 8.4}}, "at_400_C": {"easiest direction": {"r²SCAN": -3.9, "PBEsol": -2.7, "RPBE": -2.0, "spread": 1.9}, "perfect crystal": {"r²SCAN": -28.0, "PBEsol": -25.4, "RPBE": -23.3, "spread": 4.7}}}}, "structures": {"of": "the W vacancy, at the boundary, relaxed in r²SCAN", "cell_A": [[8.9633, 0.0, 0.0], [4.4816, 7.7624, 0.0], [0.0, 0.0, 28.1601]], "boundary_at_z_A": 14.08, "symbols": "W W W W W W W W W W W W W W W W W W W W W W W W W W W W W W W W W W W W W W W W W W W W W W W W W W W W W W W W W W W W W W W W W W W W W W W W W W W W W W W W W W W W W W W W W W W W W W W W W W W W W W W W W W W W W W W W W W W W W W W", "lowest_form_A": [[0.0, 0.0, 0.0], [4.48, 2.59, 1.24], [2.24, 1.29, 2.0], [2.24, 1.29, 26.16], [4.48, 2.59, 26.92], [2.24, 3.88, 0.0], [6.72, 6.47, 1.24], [4.48, 5.18, 2.0], [4.48, 5.18, 26.16], [6.72, 6.47, 26.92], [4.48, 0.0, 0.0], [8.96, 2.59, 1.24], [6.72, 1.29, 2.0], [6.72, 1.29, 26.16], [8.96, 2.59, 26.92], [6.72, 3.88, 0.0], [11.2, 6.47, 1.24], [8.96, 5.18, 2.0], [8.96, 5.18, 26.16], [11.2, 6.47, 26.92], [0.0, -0.0, 2.92], [4.48, 2.59, 3.88], [2.24, 1.29, 4.78], [0.0, 0.0, 5.7], [4.48, 2.59, 6.64], [2.24, 1.29, 7.55], [-0.0, -0.0, 8.48], [4.47, 2.58, 9.39], [2.24, 1.3, 10.32], [0.03, 0.01, 11.25], [4.29, 2.47, 12.38], [-0.04, -0.03, 14.08], [2.24, 1.29, 14.85], [4.45, 2.56, 15.94], [0.02, 0.01, 16.9], [2.24, 1.29, 17.79], [4.47, 2.58, 18.76], [0.01, 0.0, 19.67], [2.24, 1.29, 20.6], [4.48, 2.58, 21.52], [0.0, -0.0, 22.46], [2.24, 1.29, 23.38], [4.48, 2.58, 24.28], [-0.0, -0.0, 25.24], [2.24, 3.88, 2.92], [6.72, 6.47, 3.88], [4.48, 5.17, 4.78], [2.24, 3.88, 5.7], [6.72, 6.47, 6.64], [4.48, 5.18, 7.54], [2.24, 3.89, 8.48], [6.72, 6.48, 9.39], [4.5, 5.17, 10.28], [2.24, 3.85, 11.25], [6.72, 6.69, 12.36], [4.5, 5.16, 12.83], [2.24, 3.92, 14.08], [4.46, 5.18, 15.28], [6.72, 6.5, 15.93], [2.24, 3.84, 16.9], [4.49, 5.16, 17.88], [6.72, 6.47, 18.76], [2.24, 3.87, 19.67], [4.48, 5.17, 20.62], [6.72, 6.46, 21.52], [2.24, 3.87, 22.46], [4.48, 5.17, 23.38], [6.72, 6.47, 24.28], [2.24, 3.88, 25.24], [4.48, -0.0, 2.92], [8.96, 2.59, 3.88], [6.72, 1.3, 4.78], [4.48, 0.0, 5.7], [8.97, 2.59, 6.64], [6.72, 1.29, 7.54], [4.49, 0.0, 8.48], [8.97, 2.58, 9.39], [6.72, 1.31, 10.28], [4.46, 0.01, 11.25], [9.16, 2.47, 12.38], [6.72, 1.32, 12.83], [4.52, -0.03, 14.08], [6.72, 1.26, 15.28], [8.99, 2.56, 15.94], [4.45, 0.01, 16.9], [6.72, 1.3, 17.88], [8.97, 2.58, 18.76], [4.47, 0.0, 19.67], [6.72, 1.29, 20.62], [8.96, 2.58, 21.52], [4.48, -0.0, 22.46], [6.72, 1.29, 23.38], [8.96, 2.58, 24.28], [4.48, -0.0, 25.24], [6.72, 3.88, 2.92], [11.2, 6.47, 3.88], [8.96, 5.17, 4.78], [6.72, 3.88, 5.7], [11.2, 6.47, 6.63], [8.96, 5.18, 7.54], [6.72, 3.88, 8.49], [11.2, 6.47, 9.39], [8.95, 5.17, 10.28], [6.72, 3.88, 11.22], [11.2, 6.47, 12.15], [8.94, 5.16, 12.83], [6.72, 3.87, 14.02], [8.98, 5.18, 15.28], [11.2, 6.46, 16.07], [6.72, 3.87, 16.9], [8.95, 5.16, 17.88], [11.2, 6.46, 18.77], [6.72, 3.88, 19.68], [8.96, 5.17, 20.62], [11.2, 6.46, 21.53], [6.72, 3.88, 22.46], [8.96, 5.17, 23.38], [11.2, 6.47, 24.28], [6.72, 3.88, 25.24]], "top_of_the_easiest_route_A": [[0.0, 0.0, 0.0], [4.48, 2.59, 1.24], [2.24, 1.29, 2.0], [2.24, 1.29, 26.16], [4.48, 2.59, 26.92], [2.24, 3.88, 0.0], [6.72, 6.47, 1.24], [4.48, 5.18, 2.0], [4.48, 5.18, 26.16], [6.72, 6.47, 26.92], [4.48, 0.0, 0.0], [8.96, 2.59, 1.24], [6.72, 1.29, 2.0], [6.72, 1.29, 26.16], [8.96, 2.59, 26.92], [6.72, 3.88, 0.0], [11.2, 6.47, 1.24], [8.96, 5.18, 2.0], [8.96, 5.18, 26.16], [11.2, 6.47, 26.92], [-0.0, 0.0, 2.92], [4.48, 2.58, 3.88], [2.24, 1.29, 4.78], [-0.0, -0.0, 5.69], [4.48, 2.58, 6.64], [2.24, 1.29, 7.55], [-0.0, -0.01, 8.48], [4.48, 2.58, 9.41], [2.25, 1.29, 10.31], [-0.0, -0.02, 11.23], [4.48, 2.58, 12.32], [-0.0, 0.1, 14.13], [2.19, 1.26, 12.98], [2.76, 1.51, 15.42], [0.0, 0.08, 16.87], [2.23, 1.27, 17.93], [4.48, 2.59, 18.68], [0.0, -0.0, 19.7], [2.24, 1.3, 20.62], [4.48, 2.59, 21.51], [0.0, 0.0, 22.46], [2.24, 1.29, 23.38], [4.48, 2.59, 24.28], [0.0, 0.0, 25.24], [2.24, 3.88, 2.92], [6.72, 6.47, 3.88], [4.48, 5.17, 4.78], [2.24, 3.88, 5.7], [6.72, 6.46, 6.64], [4.48, 5.17, 7.56], [2.24, 3.88, 8.48], [6.72, 6.46, 9.4], [4.48, 5.16, 10.34], [2.27, 3.87, 11.24], [6.71, 6.46, 12.18], [4.48, 5.26, 13.15], [2.18, 3.91, 14.04], [4.48, 3.79, 15.47], [6.24, 6.33, 15.5], [2.21, 3.92, 16.94], [4.48, 5.23, 17.84], [6.72, 6.47, 18.76], [2.25, 3.88, 19.69], [4.48, 5.18, 20.61], [6.72, 6.47, 21.52], [2.24, 3.88, 22.46], [4.48, 5.18, 23.38], [6.72, 6.47, 24.28], [2.24, 3.88, 25.24], [4.48, -0.0, 2.92], [8.96, 2.59, 3.88], [6.72, 1.29, 4.78], [4.48, -0.0, 5.7], [8.96, 2.58, 6.63], [6.72, 1.29, 7.55], [4.48, -0.0, 8.48], [8.96, 2.58, 9.38], [6.71, 1.29, 10.31], [4.48, 0.01, 11.26], [8.96, 2.58, 12.11], [6.77, 1.26, 12.98], [4.48, -0.14, 14.11], [6.18, 1.52, 15.42], [8.96, 2.6, 15.94], [4.48, -0.12, 16.91], [6.74, 1.27, 17.93], [8.96, 2.59, 18.79], [4.48, 0.01, 19.68], [6.72, 1.3, 20.62], [8.96, 2.59, 21.54], [4.48, 0.0, 22.46], [6.72, 1.29, 23.38], [8.96, 2.59, 24.28], [4.48, 0.0, 25.24], [6.72, 3.88, 2.92], [11.2, 6.47, 3.88], [8.96, 5.17, 4.78], [6.72, 3.88, 5.7], [11.21, 6.46, 6.64], [8.96, 5.17, 7.54], [6.72, 3.88, 8.48], [11.2, 6.46, 9.4], [8.96, 5.18, 10.27], [6.69, 3.87, 11.24], [11.21, 6.46, 12.18], [8.96, 5.13, 12.89], [6.78, 3.91, 14.04], [8.96, 5.18, 15.36], [11.68, 6.34, 15.51], [6.75, 3.92, 16.94], [8.96, 5.17, 17.92], [11.21, 6.47, 18.76], [6.71, 3.88, 19.69], [8.96, 5.18, 20.63], [11.2, 6.47, 21.52], [6.72, 3.88, 22.46], [8.96, 5.18, 23.38], [11.21, 6.47, 24.28], [6.72, 3.88, 25.24]]}, "run_times": ["search for forms and paths on the learned potential PET-MAD, 3 runs (119 to 129 atoms): 28 to 1,764 s each on 16 vCPUs (AMD EPYC, Intel Xeon).", "r²SCAN relaxations of forms, paths and saddles in the DFT code, 19 runs (119 to 129 atoms): 114 to 1,716 s each on 8 vCPUs (AMD EPYC).", "search for forms and paths on the learned potential PET-MAD, 19 runs (119 to 129 atoms): 2 to 5,157 s each on 8 vCPUs (AMD EPYC, AMD EPYC 9755, Intel Xeon).", "r²SCAN single point, with a search for lower electronic states, in the DFT code, 8 runs (119 to 129 atoms): 28 to 40 s each on one H200.", "r²SCAN single point, with a search for lower electronic states, in the DFT code, 17 runs (119 to 128 atoms): 241 to 492 s each on 16 vCPUs (AMD EPYC).", "PBEsol stresses of the perfect crystal, for its lattice, in the DFT code (1 atoms): 4 s on 16 vCPUs (AMD EPYC).", "PBEsol single point, with a search for lower electronic states, in the DFT code, 4 runs (119 to 128 atoms): 88 to 288 s each on 16 vCPUs (AMD EPYC).", "RPBE stresses of the perfect crystal, for its lattice, in the DFT code (1 atoms): 5 s on 16 vCPUs (AMD EPYC).", "RPBE single point, with a search for lower electronic states, in the DFT code, 4 runs (119 to 128 atoms): 81 to 274 s each on 16 vCPUs (AMD EPYC).", "PBEsol single point, with a search for lower electronic states, in the DFT code, 5 runs (121 to 129 atoms): 13 to 23 s each on one H200.", "RPBE single point, with a search for lower electronic states, in the DFT code, 3 runs (121 to 129 atoms): 13 to 21 s each on one H200.", "RPBE single point, with a search for lower electronic states, in the DFT code, 4 runs (121 to 129 atoms): 14 to 24 s each on one H100.", "r²SCAN relaxations of forms, paths and saddles in the DFT code, 8 runs (129 atoms): 10 to 138 s each on one H100.", "force constants on the learned potential PET-MAD, from which DFT's optimiser starts, 3 runs (129 atoms): 36 to 66 s each on 8 vCPUs (AMD EPYC 9755).", "r²SCAN single point, with a search for lower electronic states, in the DFT code, 2 runs (129 atoms): 32 s each on one H100.", "PBEsol single point, with a search for lower electronic states, in the DFT code, 2 runs (129 atoms): 17 to 19 s each on one H100."]}